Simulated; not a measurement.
{"property": "how strain changes a point defect's energies", "host": "wurtzite GaN", "formula": "GaN", "defect": "F on a site of N paired with Li on a site of Ga", "symbol": "F_N–Li_Ga", "method": "Plane-wave PAW DFT, in a supercell of 300 sites with one k-point at Γ, Gaussian smearing of 0.01 eV and no symmetry, at 0 K and without vibrations, dispersion or spin–orbit coupling. Each charge starts from its own lowest site, structure and spin, which a search of many sites, rebonded shapes and random moves had found in r²SCAN and HSE06, without strain and with an older build. HSE06 relaxed the atoms to 0.005 eV/Å without strain, and to 0.01 at each strain of the series. DD-r²SCAN, r²SCAN and HSEsol each moved the atoms again, without strain. Each method has its own lattice and elastic constants, and its cutoff's middle is 510 eV in HSE06, 570 eV in DD-r²SCAN, 570 eV in r²SCAN and 570 eV in HSEsol. DD-r²SCAN is a dielectric-dependent global hybrid on r²SCAN, whose 18.4% of exact exchange is the inverse of r²SCAN's optical permittivity. G₀W₀ gives only the slope of the host's gap, on r²SCAN's orbitals and lattice and among 6×6×2 k-points, and warned that its gap or screening isn't converged. Each relaxed cell was searched for lower electronic states, with an open shell's net spin held. A strained one starts from the unstrained structure and magnetic order, so another form may come lower under strain. Dipoles come from the stress less the perfect supercell's, averaged over the defect's own symmetry. Charged formation energies have Kumagai and Oba's correction, with r²SCAN's static permittivity and its slope in the strain. Their dipoles take the band edge's own slope, in place of the program's estimated offset.", "known_error": "Against measurements, and as a share of their mean size, HSE06 missed the volumes of 12 dopants in Si, Ge, GaAs and diamond by 20% on average, the pressure shifts of 16 levels in Si, Ge, GaAs and InP by 19%, and the traceless dipoles of 6 defects in Si and diamond by 26%, with every clear sign right. Most of those levels' shifts are largely the band's own. No other host was checked, and so no oxide or nitride.", "definitions": "Strain and stress are positive in tension. The conventional cell's a lies along x and its b in the plane of x and y, and tensors are listed as xx, yy, zz, yz, xz and xy. The elastic dipole is minus the formation energy's slope in the strain, with the atoms' chemical potentials fixed. The relaxation volume is that energy's slope in the pressure, where 1 Å³ is 6.24 meV/GPa. It's the crystal's change of volume at a fixed number of sites. An atom's listed neighbours are only its nearest, and may leave out bonds that are over about a tenth longer. A charged defect's values depend on where its electrons go, and have the Fermi level tied to the valence band's top unless they name the conduction band. Where a strain splits either edge, dipoles and slopes take its mean, while the series takes the highest valence state and the lowest conduction one. Under biaxial strain the crystal is a film on the named plane with a free face, and under uniaxial stress a bar along the named direction with free sides, both by linear elasticity. Slopes are for the printed orientation under each equivalent plane or direction. The series takes at each sign the one that lowers the energy most, as if the defect could turn. Each charge is oriented and turned by itself, so the difference of two charges' printed slopes needn't be a level's. The values hold only for the printed form and its copies under the host's symmetry. Any form on an unlike site or along an unlike bond (basal instead of along c, or the reverse) wasn't strained, though it can lie close in energy and have slopes of the other sign.", "notes": ["r²SCAN has no value for the charge +1, since its spin was shared out differently."], "host_crystal": {"space_group": "P6_3mc", "a_b_c_Å": {"HSE06": [3.185, 3.185, 5.178], "DD-r²SCAN": [3.171, 3.171, 5.157], "r²SCAN": [3.184, 3.184, 5.184], "HSEsol": [3.162, 3.162, 5.143]}, "volume_per_atom_Å3": {"HSE06": 11.37, "DD-r²SCAN": 11.23, "r²SCAN": 11.38, "HSEsol": 11.13}, "bulk_modulus_GPa": {"HSE06": 199, "DD-r²SCAN": 209, "r²SCAN": 196, "HSEsol": 210}, "elastic_constants_in_HSE06_GPa": {"C11": 368, "C12": 134, "C13": 96, "C33": 402, "C44": 101, "C66": 117}, "band_gap_eV": {"HSE06": 3.22, "DD-r²SCAN": 3.81, "r²SCAN": 2.37, "HSEsol": 3.33}, "gap_under_pressure_meV_per_GPa": {"HSE06": 38.6, "DD-r²SCAN": 37.6, "r²SCAN": 35.7, "HSEsol": 36.7, "G₀W₀": 46.2}, "dipole_to_add_per_unit_charge_for_the_conduction_band_in_HSE06_eV": [5.9, 5.9, 11.2, 0.0, 0.0, 0.0]}, "states": [{"charge": 1, "net_spin_μB": 1, "structure_in_HSE06": {"point_group_within_0.04_Å": "m", "in_words": "One Li has 2 N at 1.92 Å and 1 F at 2.07 Å, and lies 0.20 Å from a site of Ga, which in the perfect crystal has 4 neighbours at a mean 1.95 Å. One F has 1 Li at 2.07 Å and 3 Ga at 2.12 to 2.26 Å, and lies on a site of N, which in the perfect crystal has 4 neighbours at a mean 1.95 Å. The largest moments, in μB, are 0.69 on N.", "nearest_atoms_Å": ["Li 0.00 -1.01 0.22", "F 0.00 1.01 -0.22", "N 1.65 -1.87 -0.23", "N -1.65 -1.87 -0.23", "Ga 1.79 1.93 0.48", "Ga -1.79 1.93 0.48", "Ga 0.00 0.90 -2.47", "N 0.00 -0.94 2.59"]}, "Bader_charges_and_volumes_in_HSE06": "Li +0.88 e and 3.2 Å³; F -0.85 e and 13.5 Å³; the perfect host's Ga +1.69 e and 9.1 Å³; the perfect host's N -1.69 e and 13.7 Å³", "elastic_dipole_eV": {"HSE06": [10.1, 8.9, 3.4, -0.4, 0.0, 0.0], "DD-r²SCAN": [10.1, 9.0, 3.0, -0.5, 0.0, 0.0], "HSEsol": [10.0, 9.0, 2.6, -0.7, 0.0, 0.0]}, "relaxation_volume_Å3": {"HSE06": 6.0, "DD-r²SCAN": 5.6, "HSEsol": 5.5}, "relaxation_volume_with_the_Fermi_level_at_the_conduction_band_Å3": {"HSE06": 12.2, "DD-r²SCAN": 11.7, "HSEsol": 11.4}, "slopes_of_the_formation_energy": {"meV_per_%_of_biaxial_strain": {"(0 0 1)": {"HSE06": -174, "DD-r²SCAN": -176, "HSEsol": -177}}, "meV_per_%_of_strain_under_uniaxial_stress": {"[1 0 0]": {"HSE06": -67, "DD-r²SCAN": -66, "HSEsol": -66}, "[1 1 0], [0 1 0]": {"HSE06": -55, "DD-r²SCAN": -56, "HSEsol": -56}}}}, {"charge": 0, "net_spin_μB": 0, "structure_in_HSE06": {"point_group_within_0.1_Å": "m", "in_words": "One Li has 3 N at 1.96 to 1.98 Å and 1 F at 2.29 Å, and lies 0.18 Å from a site of Ga, which in the perfect crystal has 4 neighbours at a mean 1.95 Å. One F has 3 Ga at 2.11 to 2.18 Å and 1 Li at 2.29 Å, and lies 0.17 Å from a site of N, which in the perfect crystal has 4 neighbours at a mean 1.95 Å.", "nearest_atoms_Å": ["Li 0.00 -1.09 0.37", "F 0.00 1.09 -0.36", "N 1.66 -1.86 -0.34", "N -1.66 -1.86 -0.34", "N 0.00 -0.91 2.33", "Ga 1.77 1.94 0.39", "Ga -1.77 1.94 0.39", "Ga 0.00 0.91 -2.53"]}, "Bader_charges_and_volumes_in_HSE06": "Li +0.87 e and 3.1 Å³; F -0.84 e and 13.3 Å³", "elastic_dipole_eV": {"HSE06": [5.5, 5.4, 4.4, 0.2, 0.0, 0.0], "DD-r²SCAN": [5.3, 5.2, 4.1, 0.2, 0.0, 0.0], "r²SCAN": [5.1, 4.8, 4.0, 0.2, 0.0, 0.0], "HSEsol": [5.3, 5.4, 4.1, 0.1, 0.0, 0.0]}, "relaxation_volume_Å3": {"HSE06": 4.1, "DD-r²SCAN": 3.7, "r²SCAN": 3.8, "HSEsol": 3.8}, "slopes_of_the_formation_energy": {"meV_per_%_of_biaxial_strain": {"(0 0 1)": {"HSE06": -88, "DD-r²SCAN": -85, "r²SCAN": -81, "HSEsol": -87}}, "meV_per_%_of_strain_under_uniaxial_stress": {"[1 0 0]": {"HSE06": -31, "DD-r²SCAN": -29, "r²SCAN": -29, "HSEsol": -29}, "[1 1 0], [0 1 0]": {"HSE06": -29, "DD-r²SCAN": -28, "r²SCAN": -26, "HSEsol": -29}}}}], "levels": [{"transition": "(+1/0)", "above_the_valence_band_eV": {"HSE06": 0.33, "DD-r²SCAN": 0.59, "HSEsol": 0.26}, "growth_of_its_distance_from_the_valence_band_meV_per_GPa": {"HSE06": -12, "DD-r²SCAN": -12, "HSEsol": -11}, "growth_of_its_distance_from_the_conduction_band_meV_per_GPa": {"HSE06": 50, "DD-r²SCAN": 49, "HSEsol": 47}}], "agreement_of_the_methods": "Each of the defect's volumes and slopes has 3 to 4 methods. Of the 11 that aren't close to zero, they agree on every sign, and their range is a median 7% of the largest size. They agree on the order of the charges' volumes.", "series_in_HSE06": {"hydrostatic_pressure": {"volume_change_%": [-1.5, 0.0, 1.5], "pressure_GPa": [3.09, 0.0, -2.88], "band_gap_eV": [3.341, 3.225, 3.11], "charge_+1": {"change_in_formation_energy_meV": [106, 0, -116], "the_same_at_the_conduction_band_meV": [222, 0, -231], "mean_distance_from_Li_to_its_2_nearest_N_Å": [1.902, 1.915, 1.927], "mean_distance_from_F_to_its_1_nearest_Li_Å": [2.046, 2.067, 2.088]}, "charge_0": {"change_in_formation_energy_meV": [72, 0, -81], "mean_distance_from_Li_to_its_3_nearest_N_Å": [1.951, 1.967, 1.983], "mean_distance_from_F_to_its_3_nearest_Ga_Å": [2.119, 2.132, 2.144]}, "(+1/0)_above_the_valence_band_eV": [0.297, 0.332, 0.367]}, "biaxial_strain_on_(0 0 1)": {"strain_%": [-2.0, -1.0, 0.0, 1.0, 2.0], "stress_GPa": [-9.77, -4.71, 0.0, 4.37, 8.4], "volume_change_per_unit_strain": 1.52, "band_gap_eV": [3.321, 3.282, 3.225, 3.094, 2.944], "rise_of_the_valence_top_beyond_its_mean_slope_meV": [15, 4, 0, 62, 137], "charge_+1": {"change_in_formation_energy_meV": [320, 167, 0, -122, -251], "the_same_at_the_conduction_band_meV": [416, 224, 0, -253, -532], "mean_distance_from_Li_to_its_2_nearest_N_Å": [1.881, 1.898, 1.915, 1.933, 1.951], "mean_distance_from_F_to_its_1_nearest_Li_Å": [1.985, 2.02, 2.067, 2.119, 2.175]}, "charge_0": {"change_in_formation_energy_meV": [125, 76, 0, -100, -223], "mean_distance_from_Li_to_its_3_nearest_N_Å": [1.939, 1.953, 1.967, 1.981, 1.995], "mean_distance_from_F_to_its_3_nearest_Ga_Å": [2.115, 2.123, 2.132, 2.14, 2.148]}, "(+1/0)_above_the_valence_band_eV": [0.137, 0.24, 0.332, 0.354, 0.36]}, "uniaxial_stress_along_[1 0 0]_unless_another_is_named": {"strain_%": [-1.0, 0.0, 1.0], "stress_GPa": [-3.15, 0.0, 3.02], "volume_change_per_unit_strain": 0.52, "band_gap_eV": [3.206, 3.225, 3.166], "rise_of_the_valence_top_beyond_its_mean_slope_meV": [39, 0, 36], "charge_+1": {"direction": ["[1 1 0]", null, "[1 0 0]"], "change_in_formation_energy_meV": [90, 0, -36], "the_same_at_the_conduction_band_meV": [71, 0, -95], "mean_distance_from_Li_to_its_2_nearest_N_Å": [1.911, 1.915, 1.925], "mean_distance_from_F_to_its_1_nearest_Li_Å": [2.043, 2.067, 2.069]}, "charge_0": {"direction": ["[1 1 0]", null, "[1 0 0]"], "change_in_formation_energy_meV": [25, 0, -36], "mean_distance_from_Li_to_its_3_nearest_N_Å": [1.965, 1.967, 1.976], "mean_distance_from_F_to_its_3_nearest_Ga_Å": [2.131, 2.132, 2.139]}, "(+1/0)_above_the_valence_band_eV": [0.267, 0.332, 0.333]}}, "run_times": ["HSE06 relaxation and search for lower states of the perfect supercell, in the DFT code (300 atoms): 44 s on one H100.", "HSE06 relaxation and search for lower states, in the DFT code, 2 runs (300 atoms): 50 to 54 s each on one H100.", "HSE06 relaxations and searches for lower states under strain of the perfect supercell, in the DFT code, 4 runs (300 atoms): 83 to 145 s each on one H200.", "HSE06 relaxations and searches for lower states under strain, in the DFT code, 2 runs (300 atoms): 348 to 395 s each on one H100.", "DD-r²SCAN relaxation and search for lower states of the perfect supercell, in the DFT code (300 atoms): 58 s on one H200.", "DD-r²SCAN relaxation and search for lower states, in the DFT code, 2 runs (300 atoms): 72 to 74 s each on one H100.", "r²SCAN relaxation and search for lower states of the perfect supercell, in the DFT code (300 atoms): 103 s on 32 vCPUs (AMD EPYC).", "r²SCAN relaxation and search for lower states, in the DFT code, 2 runs (300 atoms): 115 to 466 s each on 32 vCPUs (AMD EPYC, Intel Xeon).", "HSEsol relaxation and search for lower states of the perfect supercell, in the DFT code (300 atoms): 53 s on one H200.", "HSEsol relaxation and search for lower states, in the DFT code, 2 runs (300 atoms): 67 to 78 s each on one H100."]}